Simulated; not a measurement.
{"property": "cleavage with guests", "host": "MoSi2", "host_structure": "C11b", "plane": "(0 0 1)", "guest": "Ni on Mo sites", "coverage": "2.44 per nm², which is 1 in 4 of the plane's own cells", "series": ["The cleavage of C11b MoSi2 on (0 0 1), with guests on Mo sites, 1 in 4 cells", "The cleavage of C11b MoSi2 on (0 0 1), with Ni on Mo sites"], "definition": "The guests lie in an ordered sheet at the cut. The work of separation is the energy to part the crystal at a cut, per unit area, and so is the sum of the two new faces' energies. The rigid one moves the two sides apart with no atom relaxed, and the traction is its slope with the opening. The relaxed work's change for each guest is the guest's energy on the new face less that in the crystal, which is the segregation energy in Rice and Wang's theory of embrittlement. A negative one weakens the crystal. The number of guests is fixed, as in a fast fracture, and every cell is neutral. The relaxed work takes them from their lowest form in the crystal to their lowest on a face, and the rigid one parts the crystal as it has relaxed around them. The rigid values are those of one cut. The cut one layer further along, or one that leaves the guests on the other half, can be weaker. Other defects of the same atoms in the crystal, such as an interstitial guest beside a vacancy, weren't searched, and may be lower. The z axis is the plane's normal, so a slab's upper face is (0 0 1).", "method": "r²SCAN in VASP 6.6.1 (a patched build), on 36 sites that are 11.7 Å thick, in a cell of 6.40 × 6.40 Å, with about 12.5 Å of vacuum once they're apart. The learned potential PET-MAD ranked the plane's cuts, of which r²SCAN's lowest was taken, and searched the clean faces for a reconstruction in this cell. It then relaxed the guest from the faces' outermost Mo sites, and from each sort of Mo site in the crystal, in 22 relaxations. r²SCAN relaxed the lowest forms, and every value and structure here is DFT's. In the crystal the plane's lattice and the cell's lean were held, and its height relaxed on the coarser mesh, so the traction at no opening isn't quite zero. Moments were tried with the guest in the crystal and on a face. In the guest's relaxations, the host's own atoms were given moments only on a face whose clean form has some. Proposed forms in which a layer peels off were left out, since in a metastable crystal they begin another phase. So were clean faces on which the search's heat or hard shakes had put an atom on another element's site, or sunk one metal below another, which takes diffusion. The slab's middle, with 12 of its atoms, was held as in the crystal. The rest was relaxed on 16 k-points, and the energy is on 49 k-points, with Methfessel–Paxton smearing of 0.2 eV and, where its faces differ, a dipole correction. A relaxation had that only if the slab has a gap and its two vacuum levels differ by over 1 eV. The closed cell has the same points in the plane, and its cut was opened by lengthening its third vector, with fewer points along that as it opens, which can move the curve's tail by up to 3% of the work. All values are from plane waves to 600 eV and the PAW datasets Mo_sv_GW, Si and Ni_sv_GW. Stresses were corrected for the basis's Pulay stress. Moments, parallel on each face, were tried on any d elements among the atoms that lose bonds. A magnetic state is given if it's over 4 meV lower, so where moments are just setting in, a traction can be too high by a few per cent of the peak. PBEsol, RPBE and r²SCAN+rVV10 repeated the key energies, and the traction at r²SCAN's peak, as single points on its structures, strained to their own lattices, but for r²SCAN+rVV10, which is on r²SCAN's. The other functionals had the starting moments of r²SCAN's magnetic states, and tried no others. Bader's charges are from critic2. Neighbours are listed out to 3.14 Å, or to 1.22 times the nearest one's distance if that is more, and gaps are those on the k-mesh. There is no spin–orbit coupling, zero-point motion or temperature.", "known_errors": "Values of this sort haven't been checked against measurements. In a few tests, a finer k-mesh, a thicker slab or single points in a second code, our DFT code, moved a guest's change in the relaxed work by about 0.01 eV, or under 1% of its cell's work. A harder search of 9 random cases moved none by over 0.01 eV. Those forms are included, but a face, or a guest on a site, may have a lower one too. The changes in the rigid work and the traction depend far more on the guest's form, and on how it lies to the cut: with N in AlN, two equally low forms give the first as 0.0 and −1.0 eV. ", "change_in_the_relaxed_work_eV_per_guest": {"r2SCAN": -2.17, "PBEsol": -2.04, "RPBE": -1.93, "r2SCAN+rVV10": -2.19}, "agreement_on_that_change": "The methods agree on the sign. They span 0.26 eV, or 12% of their mean size.", "change_in_the_relaxed_work_percent": {"r2SCAN": -17.2, "PBEsol": -15.2, "RPBE": -17.1, "r2SCAN+rVV10": -15.6}, "change_in_the_rigid_work_eV_per_guest": {"r2SCAN": -1.65, "PBEsol": -1.61, "RPBE": -1.55, "r2SCAN+rVV10": -1.66}, "change_in_the_peak_traction_percent": {"r2SCAN": -9.4, "PBEsol": -10.3, "RPBE": -10.6, "r2SCAN+rVV10": -9.3}, "agreement_on_the_traction's_change": "The methods agree on the sign. They span 1.3 percentage points, or 13% of their mean size.", "relaxed_work_of_separation_J_per_m2": {"with_guests": {"r2SCAN": 4.08, "PBEsol": 4.47, "RPBE": 3.6, "r2SCAN+rVV10": 4.62}, "clean": {"r2SCAN": 4.93, "PBEsol": 5.27, "RPBE": 4.35, "r2SCAN+rVV10": 5.48}}, "peak_traction_GPa": {"with_guests": {"r2SCAN": 32.0, "PBEsol": 32.2, "RPBE": 28.8, "r2SCAN+rVV10": 32.9}, "clean": {"r2SCAN": 35.4, "PBEsol": 35.8, "RPBE": 32.2, "r2SCAN+rVV10": 36.3}}, "cut": {"bonds_broken_in_the_cell": "8 Mo–Si of 2.62 Å, 16 Si–Si of 2.63 Å", "outermost_atoms": "4 Si on both faces", "gap_between_its_atomic_planes_ang": 1.33}, "perfect_crystal_r2SCAN": {"space_group": "I4/mmm (139)", "conventional_cell_to_which_the_indices_refer": {"a_ang": 3.202, "c_ang": 7.817}, "atoms": [{"element": "Si", "neighbours_ang": "1 Si at 2.575, 4 Mo at 2.605, 1 Mo at 2.621, 4 Si at 2.628", "bader_charge_e": -0.05}, {"element": "Mo", "neighbours_ang": "8 Si at 2.605, 2 Si at 2.621", "bader_charge_e": 0.09}]}, "guest_in_the_crystal_r2SCAN": {"distance_from_the_cut's_middle_ang": 1.93, "neighbours_ang": "8 Si at 2.571, 2 Si at 2.633", "bader_charge_e": -0.19, "expansion_along_the_normal_ang": -0.04, "starts_on_the_coarser_mesh": [{"start": "one of the search's", "ended": "as the one given"}], "structure": {"cell_ang": [[6.404, 0.0, 0.0], [0.0, 6.404, 0.0], [-1.601, -1.601, 11.684]], "atoms_ang": ["Si 0.000 0.000 0.636", "Mo 1.597 -1.605 1.933", "Si 0.003 -0.003 3.230", "Si 1.603 -1.599 4.564", "Mo 3.207 -3.206 5.851", "Si 1.601 -1.601 7.138", "Si 3.220 -3.220 8.472", "Si 3.220 -3.220 11.001", "Si 0.000 3.202 0.686", "Mo 1.596 1.605 1.938", "Si 0.002 3.204 3.233", "Si 1.604 1.599 4.559", "Mo 3.206 0.004 5.856", "Si 1.601 1.601 7.154", "Si 3.220 0.018 8.473", "Mo 4.803 -1.601 9.737", "Si 3.220 0.018 11.001", "Si 3.202 0.000 0.652", "Mo 4.807 -1.606 1.938", "Si 3.200 -0.002 3.225", "Si 4.801 -1.598 4.559", "Mo 6.399 -3.207 5.848", "Si 4.803 -1.601 7.154", "Si 6.386 -3.220 8.472", "Mo 8.005 -4.803 9.737", "Si 6.386 -3.220 11.001", "Si 3.202 3.202 0.636", "Mo 4.808 1.606 1.941", "Si 3.199 3.205 3.230", "Si 4.802 1.599 4.556", "Mo 6.400 0.005 5.851", "Si 4.803 1.601 7.104", "Si 6.386 0.018 8.472", "Mo 8.005 -1.601 9.737", "Si 6.386 0.018 11.001", "Ni 4.803 -4.803 9.737"]}}, "guest_on_a_face_r2SCAN": {"face": "upper", "height_over_the_host's_outermost_atom_ang": -1.58, "neighbours_ang": "1 Si at 2.246, 7 Si at 2.494, 1 Si at 2.504", "bader_charge_e": -0.53, "work_function_eV": {"upper_face": 4.82, "lower_face": 4.59}, "starts_on_the_coarser_mesh": [{"start": "one of the search's", "ended": "as the one given"}], "structure": {"cell_ang": [[6.404, 0.0, 0.0], [0.0, 6.404, 0.0], [0.0, 0.0, 22.9]], "atoms_ang": ["Si -0.002 0.002 6.364", "Mo 1.601 -1.601 7.567", "Si 0.001 -0.001 8.850", "Si 1.601 -1.601 10.159", "Mo 3.202 -3.202 11.446", "Si 1.601 -1.601 12.734", "Si 3.162 -3.162 14.056", "Si 3.438 -3.438 16.561", "Si -0.002 3.200 6.364", "Mo 1.601 1.601 7.570", "Si 0.001 3.203 8.850", "Si 1.601 1.601 10.159", "Mo 3.202 0.000 11.446", "Si 1.601 1.601 12.734", "Si 3.162 -0.040 14.056", "Mo 4.803 -1.602 15.328", "Si 3.441 0.239 16.560", "Si 3.205 0.002 6.364", "Mo 4.803 -1.601 7.570", "Si 3.201 -0.001 8.850", "Si 4.803 -1.601 10.159", "Mo 6.404 -3.202 11.446", "Si 4.803 -1.601 12.734", "Si 6.444 -3.162 14.056", "Mo 8.006 -4.803 15.328", "Si 6.166 -3.441 16.560", "Si 3.205 3.200 6.364", "Mo 4.803 1.601 7.574", "Si 3.201 3.203 8.850", "Si 4.803 1.601 10.159", "Mo 6.404 0.000 11.446", "Si 4.803 1.601 12.734", "Si 6.444 -0.039 14.057", "Mo 8.005 -1.601 15.365", "Si 6.163 0.241 16.560", "Ni 4.798 -4.798 14.979"]}}, "clean_slab_r2SCAN": {"work_function_eV": 4.6, "largest_move_from_the_crystal's_sites_ang": 0.11}, "rigid_opening_with_guests_r2SCAN": {"columns": ["opening_ang", "energy_J_per_m2", "traction_GPa"], "rows": ["0 | 0.0 | -0.17", "0.25 | 0.372 | 25.4", "0.45 | 0.956 | 31.5", "0.54 | 1.243 | 32.0", "0.65 | 1.592 | 31.3", "0.9 | 2.326 | 27.0", "1.4 | 3.366 | 14.5", "2.2 | 4.053 | 4.62", "apart | 4.397 | –"]}, "rigid_opening_clean_r2SCAN": {"columns": ["opening_ang", "energy_J_per_m2", "traction_GPa"], "rows": ["0 | 0.0 | 0.0", "0.25 | 0.401 | 27.4", "0.45 | 1.034 | 34.5", "0.58 | 1.489 | 35.4", "0.65 | 1.736 | 35.1", "0.9 | 2.577 | 31.8", "1.4 | 3.857 | 18.7", "2.2 | 4.687 | 5.09", "apart | 5.039 | –"]}, "run_times": ["r²SCAN relaxation of the crystal, in VASP (3 atoms): 440 s on 16 vCPUs (AMD EPYC).", "a search of cuts and their faces on the learned potential PET-MAD (9 atoms): 59 s on 16 vCPUs (Intel Xeon).", "r²SCAN relaxation of a slab, in VASP (9 atoms): 159 s on 16 vCPUs (Intel Xeon).", "r²SCAN trial of moments, in VASP (9 atoms): 284 s on 16 vCPUs (AMD EPYC).", "r²SCAN relaxation of a slab, from a shake, in VASP (9 atoms): 330 s on 16 vCPUs (AMD EPYC).", "a search of faces in a wider cell on the learned potential PET-MAD (36 atoms): 459 s on 16 vCPUs (AMD EPYC).", "r²SCAN relaxation of a slab, in VASP, 2 runs (36 atoms): 299 to 3,199 s each on 32 vCPUs (AMD EPYC).", "r²SCAN trial of moments, in VASP, 3 runs (36 atoms): 1,139 to 1,728 s each on 32 vCPUs (AMD EPYC).", "r²SCAN relaxation of a slab, from a shake, in VASP (36 atoms): 1,895 s on 32 vCPUs (AMD EPYC).", "a search of a guest's sites on the learned potential PET-MAD (36 atoms): 113 s on 16 vCPUs (AMD EPYC).", "r²SCAN single point of the closed cell, in VASP, 3 runs (36 atoms): 225 to 1,392 s each on 32 vCPUs (AMD EPYC, Intel Xeon).", "r²SCAN single point of a slab, in VASP, 4 runs (36 atoms): 482 to 4,522 s each on 32 vCPUs (AMD EPYC, Intel Xeon).", "r²SCAN single point of a partly opened cut, in VASP, 14 runs (36 atoms): 621 to 1,544 s each on 32 vCPUs (AMD EPYC, Intel Xeon).", "PBEsol relaxation of the crystal, in VASP (3 atoms): 74 s on 16 vCPUs (AMD EPYC).", "PBEsol single point of the closed cell, in VASP, 2 runs (36 atoms): 348 to 599 s each on 32 vCPUs (AMD EPYC).", "PBEsol single point of a slab, in VASP, 4 runs (36 atoms): 273 to 752 s each on 32 vCPUs (AMD EPYC, Intel Xeon).", "PBEsol single point of a partly opened cut, in VASP, 2 runs (36 atoms): 374 to 827 s each on 32 vCPUs (AMD EPYC).", "RPBE relaxation of the crystal, in VASP (3 atoms): 117 s on 16 vCPUs (AMD EPYC).", "RPBE single point of the closed cell, in VASP, 2 runs (36 atoms): 337 to 649 s each on 32 vCPUs (AMD EPYC).", "RPBE single point of a slab, in VASP, 4 runs (36 atoms): 384 to 898 s each on 32 vCPUs (AMD EPYC).", "RPBE single point of a partly opened cut, in VASP, 2 runs (36 atoms): 376 to 620 s each on 32 vCPUs (AMD EPYC, Intel Xeon).", "r²SCAN+rVV10 single point of the closed cell, in VASP, 2 runs (36 atoms): 371 to 696 s each on 32 vCPUs (AMD EPYC).", "r²SCAN+rVV10 single point of a slab, in VASP, 4 runs (36 atoms): 496 to 1,295 s each on 32 vCPUs (AMD EPYC).", "r²SCAN+rVV10 single point of a partly opened cut, in VASP, 2 runs (36 atoms): 942 to 972 s each on 32 vCPUs (AMD EPYC).", "r²SCAN relaxation of the crystal with its guest, in VASP (36 atoms): 1,008 s on 32 vCPUs (AMD EPYC)."]}